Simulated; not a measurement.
{"formula": "Ta2O3(SO3)2", "space_group": "P2_1/c", "property": "Bader charges", "method": {"name": "r²SCAN, with Bader's analysis of the density", "program": "our DFT code", "known_error": "In our tests on over 100 crystals, our DFT code's and VASP's mean charges of an element differed by 0.01 e in the median, and by about 0.3 e at most, in perchlorates, where our DFT code's match a calculation with all the electrons."}, "notes": ["Sites are numbered by element in the order of the structure's list, and are given only where an element's atoms differ by 0.05 e or more.", "A Bader charge is not an oxidation state: in a salt it's usually smaller, and in an alloy it also counts how the atoms share the space.", "Our own script averages the atoms' charges, and gives any maximum of the density on a bond between two like atoms of a non-metal or metalloid to those atoms.", "The values leave out spin–orbit coupling.", "The remaining notes are on the crystal's structure and ground state.", "The gap in r²SCAN is typically 20 to 30% too narrow, by our tests."], "structure": {"cell": {"a": 7.218, "b": 7.39, "c": 14.059, "beta": 103.8}, "sites": [["Ta", "4e", 0.0543, 0.2046, 0.9309], ["Ta", "4e", 0.3756, 0.0014, 0.6045], ["S", "4e", 0.1539, 0.6027, 0.81], ["S", "4e", 0.4351, 0.0714, 0.8416], ["O", "2a", 0, 0, 0], ["O", "2d", 0.5, 0, 0.5], ["O", "4e", 0.0862, 0.5875, 0.6979], ["O", "4e", 0.1258, 0.0901, 0.3449], ["O", "4e", 0.1626, 0.6594, 0.06], ["O", "4e", 0.2235, 0.1988, 0.5451], ["O", "4e", 0.2887, 0.065, 0.9035], ["O", "4e", 0.3106, 0.0436, 0.7352], ["O", "4e", 0.3711, 0.6242, 0.8225], ["O", "4e", 0.4862, 0.2288, 0.3389]], "relaxed_in": "r²SCAN", "starting_structure": "a guess, made by putting other elements into another crystal's structure, and relaxing or resizing it with learned potentials"}, "values": {"mean_charges_e": {"Ta": 3.09, "S": 2.7, "O": -1.29}, "charges_of_unlike_sites_e": {"O1": -1.15, "O2": -1.18, "O3": -1.34, "O4": -1.36, "O5": -1.17, "O6": -1.17, "O7": -1.36, "O8": -1.31, "O9": -1.34, "O10": -1.36}, "mean_basin_volumes_Å3": {"Ta": 9.2, "S": 13.4, "O": 15.0}}, "ground_state": {"method": "r²SCAN", "program": "our DFT code", "energy_above_hull_meV_per_atom": 0, "magnetic_order": "none"}, "run_times": {"this_property": ["Our DFT code, r²SCAN single point with Bader charges (52 atoms, 60 k-points): 45 s on 16 vCPUs (AMD EPYC)."]}}